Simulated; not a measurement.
{"material": "Fm-3m CdO(100) on P4/nmm SnO(001)", "family": "junctions of semiconductors and insulators", "design": {"substrate": "SnO", "film": "CdO", "fit": 1}, "method": "One abrupt interface between two stoichiometric slabs in vacuum, at 0 K, with the film strained to the substrate. Indices are on the axes of each space group's standard setting. Each crystal was relaxed beforehand in r²SCAN+rVV10 in VASP. The learned potential PET-MAD ranked its faces and endings, and with D3 chose the arrangement, and but for magnetic metals and some other magnets set the film's thinning and inner displacements and each slab's far face, which DFT holds as they are. r²SCAN+rVV10 in our DFT code (PAW, 480 eV, dipole correction) relaxed up to 6 Å on each side of the interface, and the same atoms of each slab alone, for up to three pairs of endings. The values are those of the pair with the highest work of separation less the cost of its two cuts, which is the potential's less what the bare slabs gain in DFT. Band edges are those of the unstrained bulk crystals in HSE06, plus any spin–orbit shift from r²SCAN in VASP, lined up by the atoms' potentials in each slab's middle, and followed to the interface along any field there.", "check_against_measurements": {"summary": "The valence offsets were compared with published measurements on 103 pairs, whatever face was measured, and the conduction offsets on 40, many of them derived from measured gaps. They were 0.91 and 0.93 eV off (root mean square). Half of the valence offsets were within 0.38 eV, but 19 missed by over 1 eV, and the worst by 3.9 eV. Sorted afterwards, those with a face that is said to be made neutral by a partly filled plane, or with a warning of a field, did no better than predicting no change, and those with a gap of over 6 eV were about 1.2 eV off. The work and the dipole are unchecked. About a fifth of the library was added after this comparison: most of its magnets, ordered alloys and semimetals, every crystal of over 24 atoms, and those with Pr, Nd or a noble gas.", "properties": {"valence offset": {"bar": "missed, with a mean error in a change of 0.92 eV, against a bar of 0.35 and 1.76 for predicting no change", "least_change_taken_as_resolved": "0.95 eV"}, "conduction offset": {"bar": "missed, with a mean error in a change of 0.70 eV, against a bar of 0.35 and 1.42 for predicting no change", "least_change_taken_as_resolved": "0.95 eV"}}}, "known_limit": "Our DFT code often warns that a k-mesh, which is shifted off Γ, lacks the crystal's symmetry. For 107 bulk crystals with that warning, the HSE06 gaps were within 0.1 eV of VASP's. Its effect on the slabs is untested.", "warnings": ["Nothing tests how far the two crystals would react in time, or whether this interface could be grown. Other faces, endings or oxygen contents can give very different values."], "caution": "Some of these results are doubtful; see the notes after them.", "substrate": {"formula": "SnO", "space_group": "P4/nmm", "lattice_lengths_A": [3.797, 3.797, 4.771], "face": "(001)", "cells_in_the_ending": 1, "outer_planes_before_relaxing": "Sn, O₂ at 1.2 Å, Sn at 2.3 Å", "on_the_relaxed_bare_face": "each element's outermost atom lies at a depth of 0.0 Å for Sn and 1.2 Å for O", "hse06_gap_eV": 0.24, "r2scan_rvv10_gap_without_spin_orbit_coupling_eV": -0.01, "spin_orbit_coupling_included": true, "bare_ionisation_energy_eV": 4.37, "bare_electron_affinity_eV": 4.12}, "film": {"formula": "CdO", "space_group": "Fm-3m", "lattice_lengths_A": [4.706, 4.706, 4.706], "face": "(100)", "cells_in_the_ending": 1, "outer_planes_before_relaxing": "CdO, CdO at 2.4 Å", "on_the_relaxed_bare_face": "each element's outermost atom lies at a depth of 0.0 Å for O and 0.0 Å for Cd", "note": "The lattice lengths are the unstrained crystal's, and the bare levels the strained film's.", "hse06_gap_eV": 0.88, "r2scan_rvv10_gap_without_spin_orbit_coupling_eV": 0.06, "spin_orbit_coupling_included": true, "bare_ionisation_energy_eV": 5.66, "bare_electron_affinity_eV": 4.78}, "fit": "5 cells of CdO(100) on 4 of SnO(001), with [031] along [100], in 57.7 Å² and 180 atoms; the film is strained by +2.1% and +2.1% in the plane and −1.7% along its normal", "values": {"valence_offset_eV": -0.93, "conduction_offset_eV": -0.29, "work_of_separation_J_per_m2": 0.5, "shortest_distance_across_A": 3.13, "interface_dipole_eV": 0.37, "alignment": "a broken gap (type III), with the lower conduction edge in CdO and the higher valence edge in SnO"}, "standard_errors": {"valence_offset_eV": 0.2, "conduction_offset_eV": 0.2, "interface_dipole_eV": 0.2}, "definitions": {"valence_offset_eV": "The film's valence edge less the substrate's.", "conduction_offset_eV": "The film's conduction edge less the substrate's.", "work_of_separation_J_per_m2": "The energy to part the interface into two relaxed slabs, with the film still strained.", "shortest_distance_across_A": "The shortest distance between an atom of the substrate and one of the film.", "interface_dipole_eV": "How far joining raises the film's levels against the substrate's, from where a common vacuum level puts them.", "standard_errors": "Rough allowances for tied endings, a field in a slab, charge in r²SCAN's bands or a semimetal's gap on the k-mesh. They aren't statistical, and leave out the method's own error."}, "search": ["the learned potential PET-MAD, with D3's dispersion, relaxed 32 placings, and has a work of separation of 0.44 J/m² for this one", "SnO ends, before relaxing and in one cell of its face, in Sn, O₂ at 1.2 Å, Sn at 2.3 Å", "CdO ends, before relaxing and in one cell of its face, in CdO, CdO at 2.4 Å"], "other_endings": [], "bonding": "shortest distance across 3.13 Å (Cd–Sn, the film's atom first); contacts within 1.17 times their covalent radii and 0.7 Å of both atoms' shortest: Cd–Sn 6.9 per nm² at 3.13–3.21 Å", "structure": {"cell_A": [[7.594, 0.0, 0.0], [0.0, 7.594, 0.0], [0.0, 0.0, 60.48]], "symbols": "Sn O O Sn Sn O O Sn Sn O O Sn Sn O O Sn Sn O O Sn Sn O O Sn Sn O O Sn Sn O O Sn Sn O O Sn Sn O O Sn Sn O O Sn Sn O O Sn Sn O O Sn Sn O O Sn Sn O O Sn Sn O O Sn Sn O O Sn Sn O O Sn Sn O O Sn Sn O O Sn Cd O Cd O Cd O Cd O Cd O Cd O Cd O Cd O Cd O Cd O Cd O Cd O Cd O Cd O Cd O Cd O Cd O Cd O Cd O Cd O Cd O Cd O Cd O Cd O Cd O Cd O Cd O Cd O Cd O Cd O Cd O Cd O Cd O Cd O Cd O Cd O Cd O Cd O Cd O Cd O Cd O Cd O Cd O Cd O Cd O Cd O Cd O Cd O Cd O Cd O", "substrate_atoms": 80, "positions_from_the_learned_potential_A": [[7.59, 1.9, 7.57], [7.59, 0.0, 8.73], [1.89, 1.9, 8.73], [1.89, 0.0, 9.88], [0.0, 1.9, 12.47], [0.0, 0.0, 13.62], [1.9, 1.9, 13.62], [1.9, 0.0, 14.78], [0.0, 1.9, 17.24], [0.0, 0.0, 18.4], [1.9, 1.9, 18.4], [1.9, 0.0, 19.55], [0.0, 1.9, 22.01], [0.0, 0.0, 23.17], [1.9, 1.9, 23.17], [1.9, 0.0, 24.32], [0.01, 1.89, 26.88], [0.03, 7.59, 28.02], [1.9, 1.92, 28.03], [1.89, 0.02, 29.23], [7.59, 5.7, 7.57], [7.59, 3.8, 8.73], [1.89, 5.7, 8.73], [1.89, 3.8, 9.88], [0.0, 5.7, 12.47], [0.0, 3.8, 13.62], [1.9, 5.7, 13.62], [1.9, 3.8, 14.78], [0.0, 5.7, 17.24], [0.0, 3.8, 18.4], [1.9, 5.7, 18.4], [1.9, 3.8, 19.55], [0.0, 5.7, 22.01], [0.0, 3.8, 23.17], [1.9, 5.7, 23.17], [1.9, 3.8, 24.32], [0.01, 5.68, 26.93], [7.58, 3.78, 28.04], [1.9, 5.7, 28.11], [1.87, 3.77, 29.23], [3.79, 1.9, 7.57], [3.79, 0.0, 8.73], [5.69, 1.9, 8.73], [5.69, 0.0, 9.88], [3.8, 1.9, 12.47], [3.8, 0.0, 13.62], [5.7, 1.9, 13.62], [5.7, 0.0, 14.78], [3.8, 1.9, 17.24], [3.8, 0.0, 18.4], [5.7, 1.9, 18.4], [5.7, 0.0, 19.55], [3.8, 1.9, 22.01], [3.8, 0.0, 23.17], [5.7, 1.9, 23.17], [5.7, 0.0, 24.32], [3.81, 1.89, 26.93], [3.82, 7.59, 28.11], [5.71, 1.87, 28.03], [5.74, 0.01, 29.23], [3.79, 5.7, 7.57], [3.79, 3.8, 8.73], [5.69, 5.7, 8.73], [5.69, 3.8, 9.88], [3.8, 5.7, 12.47], [3.8, 3.8, 13.62], [5.7, 5.7, 13.62], [5.7, 3.8, 14.78], [3.8, 5.7, 17.24], [3.8, 3.8, 18.4], [5.7, 5.7, 18.4], [5.7, 3.8, 19.55], [3.8, 5.7, 22.01], [3.8, 3.8, 23.17], [5.7, 5.7, 23.17], [5.7, 3.8, 24.32], [3.81, 5.68, 26.97], [3.79, 3.78, 28.12], [5.71, 5.67, 28.11], [5.72, 3.75, 29.23], [6.23, 4.95, 52.9], [6.99, 7.23, 52.91], [6.98, 7.23, 50.61], [6.22, 4.95, 50.6], [6.23, 4.95, 48.31], [6.98, 7.23, 48.31], [6.98, 7.23, 46.0], [6.23, 4.95, 46.0], [6.23, 4.95, 43.68], [6.98, 7.23, 43.68], [6.98, 7.23, 41.37], [6.23, 4.95, 41.37], [6.23, 4.95, 39.06], [6.98, 7.23, 39.06], [6.98, 7.23, 36.75], [6.23, 4.95, 36.75], [6.23, 4.96, 34.45], [6.98, 7.24, 34.45], [6.99, 7.23, 32.17], [6.23, 5.03, 32.14], [0.15, 1.91, 52.9], [0.91, 4.19, 52.91], [0.91, 4.19, 50.61], [0.14, 1.91, 50.6], [0.15, 1.91, 48.31], [0.91, 4.19, 48.31], [0.91, 4.19, 46.0], [0.15, 1.91, 46.0], [0.15, 1.91, 43.68], [0.91, 4.19, 43.68], [0.91, 4.19, 41.37], [0.15, 1.91, 41.37], [0.15, 1.91, 39.06], [0.91, 4.19, 39.06], [0.91, 4.19, 36.75], [0.15, 1.91, 36.75], [0.15, 1.91, 34.45], [0.91, 4.18, 34.45], [0.91, 4.19, 32.17], [0.14, 1.9, 32.1], [3.19, 3.43, 52.9], [3.95, 5.71, 52.91], [3.95, 5.71, 50.61], [3.18, 3.43, 50.6], [3.19, 3.43, 48.31], [3.95, 5.71, 48.31], [3.95, 5.71, 46.0], [3.19, 3.43, 46.0], [3.19, 3.43, 43.68], [3.95, 5.71, 43.68], [3.95, 5.71, 41.37], [3.19, 3.43, 41.37], [3.19, 3.43, 39.06], [3.95, 5.71, 39.06], [3.95, 5.71, 36.75], [3.19, 3.43, 36.75], [3.19, 3.43, 34.46], [3.95, 5.71, 34.48], [3.95, 5.71, 32.21], [3.25, 3.44, 32.16], [4.71, 0.39, 52.9], [5.47, 2.67, 52.91], [5.46, 2.67, 50.61], [4.7, 0.39, 50.6], [4.71, 0.39, 48.31], [5.47, 2.67, 48.31], [5.47, 2.67, 46.0], [4.71, 0.39, 46.0], [4.71, 0.39, 43.68], [5.47, 2.67, 43.68], [5.47, 2.67, 41.37], [4.71, 0.39, 41.37], [4.71, 0.39, 39.06], [5.47, 2.67, 39.06], [5.47, 2.67, 36.75], [4.71, 0.39, 36.75], [4.7, 0.4, 34.46], [5.48, 2.68, 34.45], [5.46, 2.66, 32.16], [4.62, 0.4, 32.15], [1.67, 6.47, 52.9], [2.43, 1.15, 52.91], [2.43, 1.15, 50.61], [1.66, 6.47, 50.6], [1.67, 6.47, 48.31], [2.43, 1.15, 48.31], [2.43, 1.15, 46.0], [1.67, 6.47, 46.0], [1.67, 6.47, 43.68], [2.43, 1.15, 43.68], [2.43, 1.15, 41.37], [1.67, 6.47, 41.37], [1.67, 6.47, 39.06], [2.43, 1.15, 39.06], [2.43, 1.15, 36.75], [1.67, 6.47, 36.75], [1.66, 6.46, 34.46], [2.41, 1.16, 34.46], [2.42, 1.16, 32.17], [1.68, 6.4, 32.16]], "relaxed_positions_A": [[7.59, 1.9, 7.57], [7.59, 0.0, 8.73], [1.89, 1.9, 8.73], [1.89, 0.0, 9.88], [0.0, 1.9, 12.47], [0.0, 0.0, 13.62], [1.9, 1.9, 13.62], [1.9, 0.0, 14.78], [0.0, 1.9, 17.24], [0.0, 0.0, 18.4], [1.9, 1.9, 18.4], [1.9, 0.0, 19.55], [0.0, 1.9, 22.01], [0.0, 0.0, 23.17], [1.9, 1.9, 23.17], [1.9, 0.0, 24.32], [0.01, 1.89, 26.85], [0.04, 7.6, 28.0], [1.9, 1.92, 28.01], [1.9, 0.03, 29.2], [7.59, 5.7, 7.57], [7.59, 3.8, 8.73], [1.89, 5.7, 8.73], [1.89, 3.8, 9.88], [0.0, 5.7, 12.47], [0.0, 3.8, 13.62], [1.9, 5.7, 13.62], [1.9, 3.8, 14.78], [0.0, 5.7, 17.24], [0.0, 3.8, 18.4], [1.9, 5.7, 18.4], [1.9, 3.8, 19.55], [0.0, 5.7, 22.01], [0.0, 3.8, 23.17], [1.9, 5.7, 23.17], [1.9, 3.8, 24.32], [0.01, 5.69, 26.89], [7.59, 3.79, 28.01], [1.91, 5.7, 28.08], [1.87, 3.78, 29.2], [3.79, 1.9, 7.57], [3.79, 0.0, 8.73], [5.69, 1.9, 8.73], [5.69, 0.0, 9.88], [3.8, 1.9, 12.47], [3.8, 0.0, 13.62], [5.7, 1.9, 13.62], [5.7, 0.0, 14.78], [3.8, 1.9, 17.24], [3.8, 0.0, 18.4], [5.7, 1.9, 18.4], [5.7, 0.0, 19.55], [3.8, 1.9, 22.01], [3.8, 0.0, 23.17], [5.7, 1.9, 23.17], [5.7, 0.0, 24.32], [3.81, 1.89, 26.89], [3.82, 7.59, 28.08], [5.71, 1.87, 28.0], [5.75, 0.01, 29.21], [3.79, 5.7, 7.57], [3.79, 3.8, 8.73], [5.69, 5.7, 8.73], [5.69, 3.8, 9.88], [3.8, 5.7, 12.47], [3.8, 3.8, 13.62], [5.7, 5.7, 13.62], [5.7, 3.8, 14.78], [3.8, 5.7, 17.24], [3.8, 3.8, 18.4], [5.7, 5.7, 18.4], [5.7, 3.8, 19.55], [3.8, 5.7, 22.01], [3.8, 3.8, 23.17], [5.7, 5.7, 23.17], [5.7, 3.8, 24.32], [3.81, 5.69, 26.94], [3.79, 3.79, 28.09], [5.71, 5.67, 28.08], [5.72, 3.75, 29.2], [6.22, 4.95, 52.87], [6.98, 7.23, 52.89], [6.98, 7.23, 50.59], [6.21, 4.95, 50.58], [6.22, 4.95, 48.28], [6.98, 7.23, 48.28], [6.98, 7.23, 45.97], [6.22, 4.95, 45.97], [6.22, 4.95, 43.66], [6.98, 7.23, 43.66], [6.98, 7.23, 41.35], [6.22, 4.95, 41.35], [6.22, 4.95, 39.03], [6.98, 7.23, 39.03], [6.98, 7.23, 36.72], [6.22, 4.95, 36.72], [6.22, 4.95, 34.43], [6.98, 7.24, 34.43], [6.98, 7.23, 32.15], [6.22, 5.04, 32.13], [0.15, 1.91, 52.87], [0.9, 4.19, 52.89], [0.9, 4.19, 50.59], [0.14, 1.91, 50.58], [0.14, 1.91, 48.28], [0.9, 4.19, 48.28], [0.9, 4.19, 45.97], [0.14, 1.91, 45.97], [0.14, 1.91, 43.66], [0.9, 4.19, 43.66], [0.9, 4.19, 41.35], [0.14, 1.91, 41.35], [0.14, 1.91, 39.03], [0.9, 4.19, 39.03], [0.9, 4.19, 36.72], [0.14, 1.91, 36.72], [0.14, 1.91, 34.43], [0.9, 4.17, 34.42], [0.9, 4.19, 32.14], [0.13, 1.89, 32.11], [3.18, 3.43, 52.87], [3.94, 5.71, 52.89], [3.94, 5.71, 50.59], [3.18, 3.43, 50.58], [3.18, 3.43, 48.28], [3.94, 5.71, 48.28], [3.94, 5.71, 45.97], [3.18, 3.43, 45.97], [3.18, 3.43, 43.66], [3.94, 5.71, 43.66], [3.94, 5.71, 41.35], [3.18, 3.43, 41.35], [3.18, 3.43, 39.03], [3.94, 5.71, 39.03], [3.94, 5.71, 36.72], [3.18, 3.43, 36.72], [3.19, 3.43, 34.43], [3.94, 5.71, 34.45], [3.94, 5.71, 32.19], [3.25, 3.43, 32.14], [4.7, 0.39, 52.87], [5.46, 2.67, 52.89], [5.46, 2.67, 50.59], [4.69, 0.39, 50.58], [4.7, 0.39, 48.28], [5.46, 2.67, 48.28], [5.46, 2.67, 45.97], [4.7, 0.39, 45.97], [4.7, 0.39, 43.66], [5.46, 2.67, 43.66], [5.46, 2.67, 41.35], [4.7, 0.39, 41.35], [4.7, 0.39, 39.03], [5.46, 2.67, 39.03], [5.46, 2.67, 36.72], [4.7, 0.39, 36.72], [4.69, 0.4, 34.43], [5.47, 2.67, 34.42], [5.46, 2.66, 32.14], [4.61, 0.39, 32.14], [1.66, 6.47, 52.87], [2.42, 1.15, 52.89], [2.42, 1.15, 50.59], [1.66, 6.47, 50.58], [1.66, 6.47, 48.28], [2.42, 1.15, 48.28], [2.42, 1.15, 45.97], [1.66, 6.47, 45.97], [1.66, 6.47, 43.66], [2.42, 1.15, 43.66], [2.42, 1.15, 41.35], [1.66, 6.47, 41.35], [1.66, 6.47, 39.03], [2.42, 1.15, 39.03], [2.42, 1.15, 36.72], [1.66, 6.47, 36.72], [1.66, 6.46, 34.43], [2.4, 1.15, 34.43], [2.41, 1.16, 32.15], [1.67, 6.39, 32.14]], "largest_force_eV_per_A": 0.034}, "notes_on_the_results": {"warnings": ["r²SCAN all but closes SnO's gap, so its edges are less sure.", "r²SCAN all but closes CdO's gap, so its edges are less sure.", "In r²SCAN's narrower gaps the two crystals' bands overlap, so charge that passes between them may make the offsets too small."]}, "run_times": ["structure search with the learned potential PET-MAD and D3 (180 atoms): 300 s on 16 vCPUs (AMD EPYC).", "r²SCAN+rVV10 potentials and edges of a bulk crystal in our DFT code, 2 runs (2 to 4 atoms): 6 to 7 s each on 16 vCPUs (AMD EPYC, Intel Xeon).", "HSE06 band edges of a bulk crystal in our DFT code, 2 runs (2 to 4 atoms): 5 to 8 s each on 16 vCPUs (AMD EPYC).", "r²SCAN+rVV10 relaxation of a slab in our DFT code, 3 runs (80 to 180 atoms): 54 to 153 s each on 16 vCPUs (AMD EPYC, Intel Xeon).", "r²SCAN+rVV10 single point of a slab in our DFT code (180 atoms): 379 s on 60 vCPUs (AMD EPYC).", "r²SCAN+rVV10 single point of a slab in our DFT code, 2 runs (80 to 100 atoms): 80 to 243 s each on 16 vCPUs (Intel Xeon)."]}